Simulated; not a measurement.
{"title": "Electromigration barriers: the Sc interstitial in ScAl", "crystal": {"formula": "ScAl", "structure": "CsCl type", "space group": "Pm-3m (221)", "r²SCAN conventional cell's edges in Å, and its angles": [3.37, 3.37, 3.37, 90.0, 90.0, 90.0]}, "method": "Plane-wave PAW DFT in our DFT code, in a periodic cell of 108 sites, at the perfect crystal's lattice at 0 K, with no spin–orbit coupling or zero-point energy. The learned potential PET-MAD proposed the starting structures, and gives none of the values. Structures and vibrations are r²SCAN's, without spin, with 0.25 eV of Gaussian smearing and k-points about 0.22 Å⁻¹ apart. Energies are single points on an interpolated mesh that is three times as fine, extrapolated from 0.15 eV of smearing to none, each with a search for lower electronic and magnetic states at 0.31 Å⁻¹. PBEsol and RPBE take those structures, scaled to their own volumes of the crystal. The smooth cutoff's middle is 360 eV in r²SCAN and 360 eV in the others. Each energy is corrected to zero pressure, by r²SCAN's stress and bulk modulus. The vibrations of form 2, form 4 and form 3 were run separately, in 22 minutes on an H100, and aren't among its listed runs.", "lab_check": "This method missed its lab check. The main method differed from the measured values of 12 energies of vacancies' formation and migration by 12% on average; 5 elements' activation energies of self-diffusion by 3% on average; 5 elements' diffusion coefficients at high temperatures by a factor of 6.9 on average (all too low); 7 tracers' activation energies in compounds by 27% on average (5 too high); and 4 tracers' diffusion coefficients in compounds by a factor of 110 on average (all too low). Those are in Al, Co, Cu, Mo, MoSi2, Ni2Si, Ni3Al, NiAl, TiAl and W, and we found no firm value for Ru, Rh or Ir. Only the compounds' tracers were outside our limits. Compounds were taken as exactly stoichiometric, though a slight excess of one element can move their energies by more than these misses.", "our_tests": "In r²SCAN, in five or six crystals of high symmetry, cells of over twice the size moved 24 single defects' formation energies by 2% on average (0.13 eV at most), and 10 vacancies' barriers by 2% (0.08 eV). One of those cells' 9 searches for an interstitial missed its lowest form, by 0.2 eV. Denser k-points moved such energies by under 1% on average, and prefactors by up to threefold. A second search, on another potential, repeated 20 of 20 defects' barriers, and VASP's single points differed on 13 by under 1% on average (0.04 eV at most). A search can still miss a lower form or route. ", "about": "As this defect travels it carries 1 Sc atom with it. A migration barrier is the highest saddle of the lowest route found on which the defect advances without end, over the lowest form that has the same atoms, which needn't lie on that route. How much it carries depends on its number too, so the activation energy adds its formation energy, with atoms taken from or given to the bulk. That is an effective energy at 300 °C, with the chemical potentials that the bulk's single defects set at the exact composition. Rates are from classical harmonic transition-state theory, with the forms in equilibrium with each other, and are poor for barriers under about 0.15 eV. All methods use r²SCAN's vibrations of all the free atoms, in which any mode under 1.0 THz counts as that, but for a saddle's unstable one. Diffusion is that of a walk on the listed hops. A hop with no prefactor of its own takes that of r²SCAN's limiting one, and a form with no vibrations of its own takes the entropy of r²SCAN's lowest. The walk's count of parallel paths can be threefold off. The temperatures stand for a working chip, an accelerated test and the hottest step in making its wiring, at zero pressure. The current's force isn't calculated here. Lengths are in Å, volumes in Å³, charges in e and moments in μB. Bader charges are rough, and are left out where the program found their basins unstable. In r²SCAN the Sc interstitial rests at 0 K as Sc on Al's site and Al interstitial, which is 0.41 eV lower, and its barrier counts from there.", "search": {"about": "The potential tried the extra atom's hops, alone and in exchange with a neighbour. The defect could have at most two further misplaced atoms or empty sites, within about 5 Å. It sought no saddle over 7 eV. r²SCAN screened the likely hops by single points, and refined the lowest routes by climbing-image elastic bands.", "on the potential": {"forms": 13, "elastic bands": 779}, "in r²SCAN": {"single points": 17, "relaxations": 7, "elastic bands": 3}}, "effective formation energy of its lowest form, eV": {"r²SCAN": 3.81, "PBEsol": 3.87, "RPBE": 3.37, "spread": "0.50 eV, or 13% of their mean size"}, "binding energy of form 1 against its parts far apart (Sc on Al's site and Al interstitial), in eV, positive if bound": {"r²SCAN": 0.3, "PBEsol": 0.24, "RPBE": 0.25}, "supercell": [[10.111, 10.111, 0.0], [10.111, 0.0, 10.111], [10.111, -10.111, 0.0]], "perfect crystal, in r²SCAN": {"Al": {"mean Bader charge": -1.28, "mean Bader volume": 25.7}, "Sc": {"mean Bader charge": 1.28, "mean Bader volume": 12.6}}, "forms, with energies over each method's lowest": [{"form": 1, "energy, eV": {"r²SCAN": 0.0, "PBEsol": 0.04, "RPBE": 0.0}, "in r²SCAN": {"parts": [{"part": "Sc on Al's site", "neighbours": {"Sc": "2 at 2.85, 2 at 3.08, 2 at 3.09, 2 at 3.15", "Al": "2 at 3.20, 4 at 3.31, 1 at 3.44"}, "Bader charge": 1.1, "Bader volume": 13.8}, {"part": "Al interstitial", "neighbours": {"Al": "1 at 2.29, 2 at 2.64", "Sc": "1 at 2.56, 1 at 2.64, 2 at 2.95, 2 at 3.01"}, "Bader charge": -1.16, "Bader volume": 21.7}], "dumbbell": "Al and Al share Al's site, 2.29 Å apart along about ⟨1-10⟩.", "the parts' distances from each other, from an antisite's lattice site": [3.36], "other atoms far off any site, with that distance": [["Al", 1.16], ["Sc", 0.66], ["Sc", 0.66]], "structure": {"elements, in order": "Al54Sc55", "positions": [[3.6243, -3.6243, 0.2194], [3.3027, 0.0545, 0.016], [3.3785, -0.0076, 3.3911], [3.3393, 3.339, -0.07], [6.487, -6.4872, 0.2193], [6.6088, -3.5025, 0.1543], [6.8431, -3.2681, 3.5051], [6.7262, 0.0192, 0.0215], [6.7343, -0.0657, 3.3387], [6.7434, 0.2022, 6.7764], [6.7477, 3.3634, -0.062], [6.6167, 3.4943, 3.2436], [6.772, 6.7716, -0.0699], [10.1657, -6.8085, 0.0164], [10.1039, -6.7329, 3.3911], [10.1303, -3.3852, 0.0215], [10.0456, -3.3768, 3.3384], [10.3135, -3.3679, 6.7768], [10.111, -0.0001, 0.0286], [10.1113, 0.0001, 3.2765], [9.3017, 0.8093, 6.9536], [10.0918, 3.3846, 0.0216], [10.1768, 3.3764, 3.3385], [9.9087, 3.3676, 6.7764], [10.0565, 6.8085, 0.0163], [10.1186, 6.7328, 3.3909], [13.5331, -6.6891, 3.3216], [13.48, -6.7421, 6.7018], [13.4745, -3.3636, -0.0625], [13.6051, -3.4942, 3.2439], [13.5048, -3.3939, 6.7041], [13.4961, -0.0194, 0.0212], [13.4877, 0.0654, 3.3386], [13.4791, -0.2024, 6.7769], [13.6137, 3.5023, 0.1543], [13.3792, 3.268, 3.5051], [13.4406, 3.3293, 6.7056], [13.4413, 6.7809, 3.517], [13.4406, 6.7814, 6.7328], [16.8284, -6.7172, 6.7038], [16.8, -3.4221, 3.3215], [16.8533, -3.3692, 6.7016], [16.9194, -0.0545, 0.0162], [16.8438, 0.0072, 3.3911], [16.8668, -0.0422, 6.7545], [16.892, 3.3301, 3.5171], [16.8929, 3.3293, 6.7325], [16.8929, 6.7816, 6.7056], [20.18, -3.3556, 6.7545], [20.2222, -0.0002, 3.2741], [20.2221, -0.0002, 6.8011], [20.2642, 3.3553, 6.7545], [23.5776, 0.0419, 6.7547], [0.8096, -0.8095, -3.156], [11.827, -8.3956, 1.727], [5.0143, -1.6746, 1.7122], [5.0586, 1.6831, 1.6737], [15.1367, -8.3977, 5.014], [15.1664, -5.0555, 1.5107], [8.4365, -5.0972, 1.7122], [8.3958, -1.7154, 1.6448], [8.6119, -1.4996, 5.1573], [8.3998, 1.7111, 1.6721], [8.234, 1.8769, 4.7901], [18.1511, -8.0401, 8.7963], [8.4279, 5.0524, 1.6738], [18.5089, -5.0258, 5.0138], [18.5064, -1.7157, 1.7267], [11.7945, -5.0527, 1.6736], [11.8244, -5.0854, 5.0139], [11.8224, -1.7113, 1.6719], [11.9877, -1.8768, 4.7905], [12.1823, -2.0713, 8.7967], [11.8266, 1.7152, 1.6446], [11.6108, 1.4994, 5.1574], [11.7688, 1.6575, 8.3224], [11.7857, 5.0968, 1.7122], [11.7433, 5.0271, 5.1129], [21.868, -5.0742, 8.3978], [11.8366, 8.3856, 1.733], [21.8568, -1.6347, 5.081], [15.1666, -5.0556, 5.048], [15.1667, -5.0556, 8.3405], [15.1636, -1.6834, 1.6735], [15.1963, -1.7135, 5.014], [15.2401, -1.7477, 8.4965], [15.2081, 1.6744, 1.7123], [15.1382, 1.632, 5.1129], [15.1484, 1.6458, 8.3979], [15.1667, 5.0554, 2.075], [15.1667, 5.0555, 5.1284], [15.1667, 5.0553, 8.3685], [15.195, 8.4787, 5.113], [25.2962, -1.6461, 8.3979], [18.4747, -4.9822, 8.4967], [18.5379, -1.6844, 5.0368], [18.4986, -1.7236, 8.4854], [18.4967, 1.7252, 1.7331], [18.5877, 1.6344, 5.0809], [18.5522, 1.6699, 8.4372], [18.5901, 5.0838, 5.1129], [18.5764, 5.0737, 8.3979], [18.5645, 8.4534, 8.3227], [21.892, -1.6701, 8.4373], [21.9065, 1.6841, 5.0369], [21.9456, 1.7234, 8.4854], [21.9697, 4.9819, 8.4968], [25.2043, 1.7474, 8.4966], [0.0001, 0.0, -0.1657]]}}}, {"form": 2, "energy, eV": {"r²SCAN": 0.04, "PBEsol": 0.0, "RPBE": 0.03}, "in r²SCAN": {"parts": ["Sc on Al's site", {"part": "Al interstitial", "neighbours": {"Al": "1 at 2.30, 2 at 2.77", "Sc": "1 at 2.49, 1 at 2.76, 2 at 2.78, 1 at 2.86"}}], "dumbbell": "Al and Al share Al's site, 2.30 Å apart along about ⟨1-11⟩.", "the parts' distances from each other, from an antisite's lattice site": [2.87], "other atoms far off any site, with that distance": [["Al", 1.12], ["Sc", 0.75], ["Sc", 0.71]], "its vibrations' entropy over form 1's, with thermal expansion, in k": 0.1, "its share of these defects at 300 °C": 0.19}}, {"form": 3, "energy, eV": {"r²SCAN": 0.06, "PBEsol": 0.19, "RPBE": 0.06}, "in r²SCAN": {"parts": [{"part": "Sc on Al's site", "moment": -0.63}, {"part": "Al interstitial", "neighbours": {"Al": "1 at 2.31, 1 at 2.59, 1 at 2.60", "Sc": "2 at 2.61, 3 at 2.90, 1 at 2.93"}}], "dumbbell": "Al and Al share Al's site, 2.31 Å apart along about ⟨011⟩.", "the parts' distances from each other, from an antisite's lattice site": [5.95], "other atoms far off any site, with that distance": [["Al", 1.15]], "its vibrations' entropy over form 1's, with thermal expansion, in k": 1.0, "its share of these defects at 300 °C": 0.29}}, {"form": 4, "energy, eV": {"r²SCAN": 0.08, "PBEsol": 0.14, "RPBE": 0.02}, "in r²SCAN": {"parts": ["Sc on Al's site", {"part": "Al interstitial", "neighbours": {"Al": "1 at 2.31, 1 at 2.57, 1 at 2.62", "Sc": "2 at 2.60, 4 at 2.91"}}], "dumbbell": "Al and Al share Al's site, 2.31 Å apart along about ⟨110⟩.", "the parts' distances from each other, from an antisite's lattice site": [4.3], "other atoms far off any site, with that distance": [["Al", 1.15]], "its vibrations' entropy over form 1's, with thermal expansion, in k": 1.5, "its share of these defects at 300 °C": 0.34}}, {"form": 5, "energy, eV": {"r²SCAN": 0.41, "PBEsol": 0.23, "RPBE": 0.59}, "in r²SCAN": {"parts": [{"part": "Sc interstitial", "neighbours": {"Sc": "1 at 2.20, 2 at 2.85", "Al": "2 at 2.61, 4 at 2.97"}, "moment": 0.23}], "dumbbell": "Sc and Sc share Sc's site, 2.20 Å apart along about ⟨101⟩.", "other atoms far off any site, with that distance": [["Sc", 1.1]]}}], "hops, with energies likewise": [{"hop": 1, "from form": 5, "to form": 5, "moves": ["Sc goes 1.1 Å along about ⟨01-1⟩", "Sc goes 1.1 Å along about ⟨01-1⟩"], "saddle, eV": {"r²SCAN": 1.02, "PBEsol": 0.75, "RPBE": 1.14}}, {"hop": 2, "from form": 5, "to form": 5, "moves": ["Sc goes 1.82 Å along about ⟨100⟩", "Sc goes 1.09 Å, from Sc's site to off the sites", "Sc goes 1.09 Å, from off the sites to Sc's site"], "saddle, eV": {"r²SCAN": 1.28, "PBEsol": 1.06, "RPBE": 1.29}, "r²SCAN Vineyard prefactor from form 1, THz": 140.0}], "directions": {"in any direction": {"the hops in one period of r²SCAN's route, each in some orientation and sense": [2, 2], "limiting hop": {"r²SCAN": 2, "PBEsol": 2, "RPBE": 2}, "migration barrier, eV": {"r²SCAN": 1.28, "PBEsol": 1.06, "RPBE": 1.29, "spread": "0.23 eV, or 19% of their mean size"}, "form 1 isn't on this route, whose barrier from its own lowest form is, in eV": {"r²SCAN": 0.87, "PBEsol": 0.83, "RPBE": 0.7}, "activation energy, with its formation, eV": {"r²SCAN": 5.09, "PBEsol": 4.93, "RPBE": 4.67, "spread": "0.42 eV, or 9% of their mean size"}, "r²SCAN migration volume": -5.6, "rates": {"r²SCAN unstable mode, i THz": 3.0, "r²SCAN Vineyard prefactor from form 1, in the fixed cell, THz": 140.0, "modes too soft to be harmonic, which count as 1.0 THz, with a slightly unstable one negative": [0.6], "prefactor with thermal expansion, as used, THz": 38.0, "prefactor in a method with another limiting hop or lowest form, from r²SCAN's vibrations of those, with thermal expansion, as used, THz": {"PBEsol": 33.0}, "log10 of the passages over one such saddle each way, per second, over the number of defects in the lowest form": {"100 °C": {"r²SCAN": -3.7, "PBEsol": -0.8, "RPBE": -3.8, "spread": 3.0}, "300 °C": {"r²SCAN": 2.3, "PBEsol": 4.2, "RPBE": 2.2, "spread": 2.0}, "400 °C": {"r²SCAN": 4.0, "PBEsol": 5.6, "RPBE": 3.9, "spread": 1.7}}}, "log10 of the defect's own diffusion coefficient at 300 °C, in cm²/s": {"r²SCAN": -13.8, "PBEsol": -11.7, "RPBE": -14.2}, "limiting saddle, in r²SCAN": {"moving atoms": [{"element": "Sc", "off the straight line": 0.28, "neighbours": {"Sc": "2 at 2.47, 2 at 3.16", "Al": "2 at 2.64, 2 at 2.71"}, "Bader charge": 0.72, "Bader volume": 13.7}, {"element": "Sc", "off the straight line": 0.09, "neighbours": {"Sc": "1 at 2.47, 1 at 2.86, 1 at 3.04, 1 at 3.25, 1 at 3.26", "Al": "1 at 2.70, 1 at 2.72, 2 at 2.94, 1 at 3.06, 1 at 3.10"}, "Bader charge": 0.9, "Bader volume": 13.6}, {"element": "Sc", "off the straight line": 0.09, "neighbours": {"Sc": "1 at 2.47, 1 at 2.86, 1 at 3.04, 1 at 3.25, 1 at 3.26", "Al": "1 at 2.70, 1 at 2.72, 2 at 2.94, 1 at 3.06, 1 at 3.10"}, "Bader charge": 0.9, "Bader volume": 13.6}], "structure": {"elements, in order": "Al54Sc55", "positions": [[-0.2328, -0.1773, -0.197], [3.3706, -3.2659, 0.0598], [3.3594, 0.143, -0.0353], [3.2523, -0.4129, 3.7892], [3.3813, 3.2274, -0.0353], [6.679, -6.7518, -0.0249], [6.7123, -3.2315, 0.0349], [6.7061, -3.3332, 3.2863], [6.9553, -0.1841, -0.1717], [6.7933, -0.0023, 3.4185], [6.73, 0.046, 6.681], [6.9735, 3.5476, -0.1969], [6.7233, 3.397, 3.4734], [6.7365, 6.6555, 0.0236], [9.8964, -6.5566, -0.1717], [10.0585, -6.7385, 3.4184], [10.1395, -3.5092, 0.035], [10.1457, -3.4075, 3.2863], [10.1421, -3.235, 6.7655], [10.1727, 0.0112, -0.0249], [10.1302, -0.0132, 3.3808], [10.0417, -0.0889, 6.7649], [10.1348, 3.3936, -0.0423], [10.1275, 3.4128, 3.3871], [10.0364, 3.4812, 6.785], [10.1152, 6.826, 0.0236], [10.1457, 6.7357, 3.2922], [13.5994, -6.3277, 3.7892], [13.5341, -6.6397, 6.6327], [13.4812, -3.4748, 0.0598], [13.5079, -3.4963, 3.3719], [13.4663, -3.2954, 6.7794], [13.4588, 0.0362, 0.0123], [13.472, 0.0676, 3.3619], [13.4655, 0.062, 6.7789], [13.504, 3.3342, 0.0123], [13.4908, 3.3028, 3.3619], [13.4973, 3.3084, 6.7788], [13.4549, 6.8668, 3.3719], [13.4965, 6.6658, 6.7794], [16.7937, -6.8016, 6.675], [16.8171, -3.3653, 3.2922], [16.8573, -3.1809, 6.827], [16.828, -0.0233, -0.0424], [16.8352, -0.0424, 3.3871], [16.9264, -0.1108, 6.7851], [16.8326, 3.3835, 3.3808], [16.9211, 3.4593, 6.7649], [16.8206, 6.6054, 6.7654], [20.2165, -3.5598, 6.8269], [20.2394, -0.0266, 3.4734], [20.2801, 0.0609, 6.675], [20.2327, 3.3244, 6.681], [23.5398, -0.1009, 6.6328], [5.0193, -1.4567, 1.7198], [5.6767, 1.7094, 1.3018], [15.0874, -8.4857, 4.9064], [15.1738, -5.2339, 1.6755], [8.3702, -5.0687, 1.6825], [8.4815, -1.6719, 1.6825], [8.4283, -1.7441, 5.0283], [8.5124, 1.7049, 1.6793], [8.48, 1.7043, 5.0619], [18.4938, -8.4151, 8.4088], [8.4409, 5.0349, 1.7017], [18.5311, -4.9892, 5.0469], [18.5219, -1.6645, 1.7017], [11.8324, -5.284, 1.7198], [11.6878, -4.9234, 5.1739], [11.8265, -1.7239, 1.6837], [11.8324, -1.6571, 5.0198], [11.811, -1.6442, 8.4491], [11.772, 1.7031, 1.6863], [11.7504, 1.6943, 5.1068], [11.6692, 1.6922, 8.4097], [11.8302, 5.0756, 1.6699], [11.8383, 5.0135, 5.0414], [21.9546, -5.107, 8.4506], [11.7889, 8.6043, 1.6755], [21.7431, -1.9031, 5.2338], [15.3307, -4.8375, 5.2338], [15.141, -5.0086, 8.4631], [15.1326, -1.7052, 1.6699], [15.1245, -1.6431, 5.0414], [15.1193, -1.6337, 8.4506], [15.1908, 1.6673, 1.6863], [15.2124, 1.6761, 5.1068], [15.2936, 1.6782, 8.4097], [15.1363, 5.0943, 1.6837], [15.1303, 5.0274, 5.0198], [15.1519, 5.0146, 8.4491], [15.275, 8.2937, 5.1739], [25.2407, -1.7124, 8.4455], [18.332, -5.0014, 8.3833], [18.5427, -1.7515, 5.0469], [18.7419, -1.7393, 8.3834], [18.4503, 1.6655, 1.6793], [18.4828, 1.6661, 5.062], [18.58, 1.6744, 8.4088], [18.5345, 5.1144, 5.0283], [18.7032, 5.1348, 8.3458], [18.3706, 8.3466, 8.3457], [21.9328, -1.7321, 8.463], [21.9864, 1.7451, 4.9065], [21.9598, 1.7107, 8.3526], [21.9442, 5.0828, 8.4455], [25.225, 1.6597, 8.3526], [13.4813, -8.4258, 2.1889], [11.1749, -8.4502, 1.3017]]}}}}, "for reference, copper's vacancy, calculated alike": {"migration barrier, eV": {"r²SCAN": 0.81, "PBEsol": 0.82, "RPBE": 0.69}, "activation energy, with its formation, eV": {"r²SCAN": 1.96, "PBEsol": 2.07, "RPBE": 1.68}}, "doubts": ["Some of these results are doubtful; see the notes after them."], "notes_on_the_results": {"doubts": ["The potential's search left paths untried or unsettled that might be lower.", "In crystals of this type an interstitial's barrier can depend strongly on the cell's size and shape.", "The search found other magnetic states, lower by up to 0.04 eV in r²SCAN. Their energies are used, but their structures weren't relaxed again. r²SCAN tends to overstate metals' magnetism."]}, "run_times": ["r²SCAN relaxation of the crystal, and its stresses in each functional, in our DFT code (2 atoms): 22 s on 16 vCPUs (AMD EPYC).", "r²SCAN relaxation in our DFT code (108 atoms): 13 s on 16 vCPUs (AMD EPYC).", "r²SCAN single point, with a search for lower electronic states, in our DFT code (108 atoms): 353 s on 16 vCPUs (AMD EPYC).", "PBEsol single point, with a search for lower electronic states, in our DFT code (108 atoms): 149 s on 16 vCPUs (AMD EPYC).", "RPBE single point, with a search for lower electronic states, in our DFT code (108 atoms): 196 s on 16 vCPUs (AMD EPYC).", "r²SCAN vibrations in our DFT code, 4 runs (108 to 109 atoms): 9 to 293 s each on one H200.", "search for forms and paths on a learned potential (109 atoms): 5,917 s on 16 vCPUs (AMD EPYC).", "r²SCAN single points on proposed structures in our DFT code, 3 runs (109 atoms): 12 to 14 s each on one H200.", "r²SCAN relaxation in our DFT code, 7 runs (109 atoms): 7 to 16 s each on one H200.", "r²SCAN climbing-image elastic band in our DFT code, 3 runs (109 atoms): 20 to 25 s each on one H200.", "r²SCAN single point, with a search for lower electronic states, in our DFT code, 7 runs (109 atoms): 18 to 38 s each on one H200.", "PBEsol single point, with a search for lower electronic states, in our DFT code, 7 runs (109 atoms): 12 to 20 s each on one H200.", "RPBE single point, with a search for lower electronic states, in our DFT code, 7 runs (109 atoms): 13 to 15 s each on one H200."]}